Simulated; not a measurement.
{"formula": "NiTi2S4", "space_group": "Cm", "property": "orbital make-up of the electronic states", "method": {"name": "r²SCAN, with Löwdin's projections of the states", "program": "our DFT code", "known_error": "In our tests on 61 crystals, our DFT code and VASP agreed within 0.05 eV on a centre and 1 point on a share nine times in ten, but another choice of orbitals often changes a share by 10 to 60% of itself, and typically moves a centre by 0.1 eV, or by 0.3 for an early metal's d and 0.7 for a metal's p."}, "notes": ["Our DFT code projects the states on free atoms' orbitals, made orthogonal by Löwdin's method, and our own script averages over energy, so counts and shares are approximate.", "A shell's centre is the mean energy of the middle 80% of its filled states, over all its element's atoms, and its marks are the means around their 10% and 90% points. Its count includes its share of the bonds, so a formally empty shell has one too.", "Energies are from the Fermi level, and states are counted down to −12 eV, or −17 for Ti 3d and S 3p. A shell may have gaps between its marks, so its centre is a mean and needn't be a level. Weight in a distant band can pull a mark far out, and the centre too.", "Densities of states are of both spins, and are converged to about 5%, except beside narrow peaks and in dips. Those at the Fermi level are averaged over about 0.1 eV, so beside a steep edge they take in its tail.", "The rest of the states lies in shells that aren't named, such as most elements' outer s, or in no orbital, as between the atoms. Most metals' empty p shells aren't projected on, so their neighbours' counts and shares take in part of that weight."], "caution": "The crystal's structure or ground state is in some doubt; see the notes after the results.", "values": {"filled_shells": {"Ni 3d": {"electrons_per_atom": 8.8, "centre_eV": -2.19, "lower_mark_eV": -4.9, "upper_mark_eV": -0.8}, "Ti 3d": {"electrons_per_atom": 2.7, "centre_eV": -3.51, "lower_mark_eV": null, "upper_mark_eV": -1.0}, "S 3p": {"electrons_per_atom": 4.6, "centre_eV": -4.27, "lower_mark_eV": -6.3, "upper_mark_eV": -1.9}}, "states_at_the_fermi_level_per_eV_per_atom": 0.075, "mean_states_per_eV_per_atom_in_ranges_from_the_fermi_level": {"−1.5 to 0 eV": 0.53, "−0.3 to 0 eV": 0.076, "0 to 0.3 eV": 0.41, "0 to 1.5 eV": 1.01}, "shares_at_the_fermi_level_percent": {"Ti 3d": 57, "Ni 3d": 21, "S 3p": 18, "the rest": 4}, "states_at_the_fermi_level_per_eV_per_atom_of_its_element": {"Ni 3d": 0.11, "Ti 3d": 0.15, "S 3p": 0.023}}, "structure": {"cell": {"a": 12.891, "b": 3.496, "c": 5.985, "beta": 117.44}, "sites": [["Ni", "2a", 0, 0, 0], ["Ti", "2a", 0.1856, 0, 0.5095], ["Ti", "2a", 0.6737, 0, 0.0141], ["S", "2a", 0.0582, 0, 0.714], ["S", "2a", 0.3009, 0, 0.2953], ["S", "2a", 0.5552, 0, 0.2345], ["S", "2a", 0.805, 0, 0.8035]], "relaxed_in": "r²SCAN", "starting_structure": "a guess, made by putting other elements into another crystal's structure, and relaxing or resizing it with learned potentials"}, "ground_state": {"method": "r²SCAN", "program": "our DFT code", "energy_above_hull_meV_per_atom": 0, "magnetic_order": "none"}, "notes_on_the_results": {"notes": ["Part of Ti 3d lies far down, among the s bands, which pull its lower mark down to −8.4 eV, so that isn't given as a value.", "Within 1.5 eV of the Fermi level the density of states, per eV and atom and averaged over about 0.1 eV, is highest (1.68) at +1.45 eV. Within 1.5 eV of the Fermi level it is lowest (0.057) at −0.10 eV.", "The remaining notes are on the crystal's structure and ground state.", "The ground state's bands, in r²SCAN, touch or overlap only slightly, and that functional can close a real gap."]}, "run_times": {"this_property": ["Our DFT code, r²SCAN single point with density of states (7 atoms, 847 k-points, 5,200-point k-mesh for the density of states): 64 s on 16 vCPUs (AMD EPYC)."]}}